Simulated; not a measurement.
{"title": "Diffusion of Al through Ti₂N, as an interstitial", "series": ["Al in conducting nitrides, between the sites", "Guests in Ti₂N, between the sites"], "method": "Plane-wave PAW DFT in our DFT code, in a neutral periodic cell of the ideal crystal, of fixed size, at 0 K, with no zero-point energy or spin–orbit coupling. The learned potential PET-MAD-S 1.6 proposed starting structures, and gives none of the values. r²SCAN relaxed them with quicker settings: a 2×2×2 k-mesh, a smearing of 0.2 eV, coarser grids, larger cores for a host's late metals, and plane waves that fade out around 390 eV. r²SCAN's energies are single points at those structures, on a 6×6×6 mesh (interpolated from a coarser one) with that cutoff at 510 eV and a search for lower electronic and magnetic states, and are extrapolated from a smearing of 0.1 eV to none. PBEsol, RPBE and optB86b-vdW gave single points on the coarse mesh, with spin only where r²SCAN has moments and with those structures stretched to each one's own lattice, and take r²SCAN's correction for the mesh. HSE06 did likewise at r²SCAN's lattice, for r²SCAN's lowest form and highest saddle alone, though a hybrid on so coarse a mesh is unreliable in a conductor.", "search": "The potential found 14 forms and tried 72 paths between them. r²SCAN then made 15 relaxations, screened the saddles that could matter by single points, and made 8 climbing-image elastic bands, from bent starts. No saddle's vibrations were calculated. The search lets the guest push out a host atom that stays near, but adds no other defect to the ideal crystal. This is diffusion through the perfect lattice, while in a real film grain boundaries are often much faster.", "definitions": "The migration barrier is the highest saddle of the lowest path found on which the guest can travel without end, over the defect's lowest form. The highest saddle over the guest's own element is the solution energy plus the barrier. The guest comes from face-centred cubic Al. A relaxation volume is by how much the defect would swell the crystal at a fixed shape (which the bulk modulus also assumes), and directions are on the conventional cell's three axes.", "known_errors": "Interstitials' barriers in compounds haven't been checked against measurements. In tests, a final mesh 1.6 times as dense moved 9 barriers by 0.01 eV on average (0.4% of their size, and 0.03 eV at most), and 21 vacancies' formation energies by 0.03 eV on average (1.4% of their size, and 0.13 eV at most). Cells of twice the size moved 14 barriers by 0.09 eV on average (3.0% of their size, and 0.39 eV at most), and 12 vacancies' formation energies by 0.07 eV on average (2.3% of their size, and 0.29 eV at most). VASP in our DFT code's place moved 7 barriers by 0.01 eV on average (0.3% of their size, and 0.02 eV at most), and 4 vacancies' formation energies by 0.01 eV on average (0.3% of their size, and 0.02 eV at most). The search can miss a lower path or form. Of 53 routes that a test searched again, twice as hard and with other potentials, 4 ended with a saddle or a resting form over 0.1 eV lower, and 2 with one that much higher, by up to 23% of the barrier. ", "host": {"name": "Ti₂N", "structure": "anti-rutile", "space_group": "P4_2/mnm (136)", "r²SCAN lattice constants, Å": [4.935, 4.935, 3.023], "r²SCAN bulk modulus, GPa": 217, "supercell": "96 sites, at least 11.57 Å from their images", "formation energy, eV per atom": {"r²SCAN": -1.47, "PBEsol": -1.47, "RPBE": -1.18, "optB86b-vdW": -1.45}, "r²SCAN chemical potentials, in eV from the pure elements'": {"Ti-rich": {"Ti": 0.0, "N": -4.4}, "N-rich": {"Ti": -2.2, "N": 0.0}}}, "values": {"migration barrier, eV": {"r²SCAN": 0.08, "PBEsol": 0.09, "RPBE": 0.1, "optB86b-vdW": 0.08, "HSE06": 0.08}, "solution energy, eV": {"r²SCAN": 4.78, "PBEsol": 4.52, "RPBE": 4.49, "optB86b-vdW": 4.36}, "highest saddle over the guest's own element, eV": {"r²SCAN": 4.86, "PBEsol": 4.61, "RPBE": 4.58, "optB86b-vdW": 4.44}, "directions": "That barrier is for travel along [0 0 1] or any equivalent.", "migration barrier in all three dimensions, eV": {"r²SCAN": 2.27, "PBEsol": 2.45, "RPBE": 2.1, "optB86b-vdW": 2.31}, "agreement": "r²SCAN, PBEsol, RPBE and optB86b-vdW put the migration barrier from 0.08 to 0.10 eV, a spread of 25% of r²SCAN's value."}, "rates": {"about": "Each is log₁₀ of a rate in s⁻¹, as ν exp(−E/kT) with that functional's energy. ν is 2.6 THz, the frequency in a sine-shaped well of the limiting hop's r²SCAN height, length and mass. That leaves out the entropy and the number of equivalent hops, which can add two or more decades, and an error of 0.1 eV is 0.75 decades at 400 °C. Where the barrier is under a few kT, this law doesn't hold.", "one interstitial's passages over the highest saddle": {"100 °C": {"r²SCAN": 11.3, "PBEsol": 11.2, "RPBE": 11.1, "optB86b-vdW": 11.3}, "400 °C": {"r²SCAN": 11.8, "PBEsol": 11.7, "RPBE": 11.7, "optB86b-vdW": 11.8}, "800 °C": {"r²SCAN": 12.0, "PBEsol": 12.0, "RPBE": 12.0, "optB86b-vdW": 12.0}}}, "the lowest form, in r²SCAN": {"form": "The guest lies off the sites, 1.93 Å from the nearest.", "guest's nearest atoms' distances, Å": {"Ti": [2.32, 2.32, 2.32, 2.32, 2.79, 2.79, 2.79, 2.79], "N": [2.66, 2.66, 2.66, 2.66]}, "guest's moment, μB": 0.0, "relaxation volume, Å³": 12.9, "atoms around the guest (x y z from it, Å)": "Ti -1.78 1.24 0.80; Ti 1.78 -1.24 0.80; Ti -1.24 -1.78 -0.81; Ti 1.24 1.78 -0.81; N 0.00 -2.55 0.75; N 0.00 2.55 0.75; N 2.55 0.00 -0.75; N -2.55 0.00 -0.75; Ti -0.97 -1.41 2.20; Ti 0.97 1.41 2.20; Ti 1.41 -0.97 -2.21; Ti -1.41 0.97 -2.21; N 2.51 -0.02 2.28; N -2.51 0.02 2.28; N -0.02 -2.51 -2.28; N 0.02 2.51 -2.28"}, "the highest saddle, in r²SCAN": {"on a hop in which": "the guest moves 1.52 Å", "guest's nearest atoms' distances, Å": {"Ti": [2.25, 2.25, 2.45, 2.45, 2.45, 2.45], "N": [2.47, 2.49]}, "guest's moment, μB": 0.0, "relaxation volume, Å³": 13.0, "atoms around the guest (x y z from it, Å)": "Ti -1.25 1.87 0.00; Ti 1.26 -1.87 0.00; Ti -1.54 -1.12 1.54; Ti -1.54 -1.12 -1.54; Ti 1.55 1.12 1.54; Ti 1.55 1.12 -1.54; N -2.47 0.01 0.00; N 2.49 -0.01 0.00; N -0.02 2.57 1.52; N 0.03 -2.57 1.52; N -0.02 2.57 -1.52; N 0.03 -2.57 -1.52; Ti -0.99 1.48 3.00; Ti -0.99 1.48 -3.00; Ti 1.00 -1.48 3.00; Ti 1.00 -1.48 -3.00"}, "path": {"about": "Energies here are r²SCAN's with the quicker settings, over form A, which is the lowest with the final ones. These hops can be repeated without end, and each round advances the guest by 1.51 Å along [0 0 1] on average.", "forms": {"A": {"energy, eV": 0.0, "form": "The guest lies off the sites, 1.93 Å from the nearest."}}, "hops": [{"from": "A", "to": "A", "in which": "the guest moves 1.52 Å", "top, eV": 0.09}]}, "run_times": ["r²SCAN relaxation of the perfect supercell, in our DFT code (96 atoms): 59 s on 16 vCPUs (AMD EPYC).", "r²SCAN single points at the full cutoff, on the fine mesh with a search for lower electronic states, and on the coarse mesh, in our DFT code, 5 runs (96 to 97 atoms): 592 to 1,086 s each on 16 vCPUs (AMD EPYC, Intel Xeon).", "single points in PBEsol, RPBE, optB86b-vdW, in our DFT code, 2 runs (96 to 97 atoms): 85 to 777 s each on 8 vCPUs (AMD EPYC, Intel Xeon).", "relaxations of a reference crystal or molecule in each functional, in our DFT code, 8 runs (2 to 6 atoms): 4 to 43 s each on 8 vCPUs (AMD EPYC).", "a search for forms and paths with the learned potential PET-MAD-S 1.6, which only proposes structures (97 atoms): 1,323 s on 8 vCPUs (AMD EPYC).", "a stretch of the search for the lowest path, which is many r²SCAN relaxations and elastic bands, in our DFT code, 2 runs (97 atoms): 1,279 to 2,784 s each on 16 vCPUs (AMD EPYC).", "single points in HSE06, in our DFT code (97 atoms): 43 s on one H200."]}